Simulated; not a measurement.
{"series": "Wet etching by OH⁻, with 3 further water molecules: Si(OH)₃ bound to a metal through O", "what_changes": "the group that leaves", "about": "These values are gathered from the members' own records, and the series may have further members that aren't given here. A pair of members is compared in the methods that have both. The methods disagree on it if two put it in opposite orders, each by more than any stated margin, and it's otherwise too close to tell if one is within that margin. Signs are counted likewise. A percentage is null where the mean size is within the margin. Agreement between methods doesn't show that they're right.", "quantities": [{"quantity": "the free-energy barrier at 25 °C, in kJ/mol, as the largest rise from the separate reactants, their complex or an intermediate", "methods_and_checks": ["Each cluster is a free molecule, whose name gives the bond that breaks after a dash, or as atoms 1 and 2 of its SMILES, and one step's rate isn't a film's etch rate. The functionals' values are def2-TZVPD single points by PySCF 2.15.1, in SMD water unless another continuum is named, on B3LYP-D4's structures, which a learned potential proposed, and with B3LYP-D4's vibrations. Any CCSD(T) is Psi4 1.11's DLPNO, with MP2's correction to the basis limit and ωB97M-V's solvation. The separate reactants are the cluster alone, and the etchant with its waters, each at 1 mol/L but for water, which is pure. Every method's barrier is along the path whose top is the lowest found by ωB97M-V, though it may start from a minimum beside that path, and every method's highest free energy is on that same path, which needn't be the lowest by the other methods. These calculations missed their check against measurements. ωB97M-V's barriers are 13 kJ/mol (17%) off on average for molecules in water, and order 49 of 53 clearly different pairs rightly, but its differences are about as far off as the measured ones are large. Against films' etch rates it's 27 kJ/mol (30%) off for Si, Ge and their compounds, and 44 (54%) too low for metals' oxides. It orders only 24 of 35 clear pairs of films rightly, and wrongly makes nitride faster than silica in dilute HF, and Ge slower than Si in H₂O₂.", "A metal starts with at most four neighbours here, fewer than it has in many solids, and so may react far more easily than its film. Its levels include its uptake of water, which is taken to be fast, so they aren't like for like with a nonmetal's. It can take up only the case's own few waters, which it shares with any second metal, so it may still have too few.", "Water's own path also runs in such a bath, so a barrier above water's doesn't mean that this etchant slows the step."], "members": [{"member": "Si(OH)₃–OAl(OH)₂(H₂O)", "note": "Associative.", "ωB97M-V": 113.1, "PBE0-D3(BJ)": 113.8, "r²SCAN-D4": 107.3, "LC-ωPBE-D3(BJ)": 109.5, "ωB97M-V in C-PCM": 120.3}, {"member": "Si(OH)₃–OAl(OH)₃⁻", "note": "Associative. Its record lists a doubt.", "ωB97M-V": 69.8, "PBE0-D3(BJ)": 75.1, "r²SCAN-D4": 67.4, "LC-ωPBE-D3(BJ)": 73.3, "ωB97M-V in C-PCM": 69.5}, {"member": "Si(OH)₃–OGa(OH)₂(H₂O)", "note": "Associative.", "ωB97M-V": 104.4, "PBE0-D3(BJ)": 102.8, "r²SCAN-D4": 97.1, "LC-ωPBE-D3(BJ)": 99.2, "ωB97M-V in C-PCM": 108.5}, {"member": "Si(OH)₃–OTi(OH)₃", "note": "Associative.", "ωB97M-V": 61.0, "PBE0-D3(BJ)": 70.5, "r²SCAN-D4": 65.6, "LC-ωPBE-D3(BJ)": 65.4, "ωB97M-V in C-PCM": 67.1}, {"member": "Si(OH)₃–OZr(OH)₃", "note": "Associative.", "ωB97M-V": 76.5, "PBE0-D3(BJ)": 83.1, "r²SCAN-D4": 80.0, "LC-ωPBE-D3(BJ)": 77.2, "ωB97M-V in C-PCM": 83.1}, {"member": "Si(OH)₃–OHf(OH)₃", "note": "Associative.", "ωB97M-V": 78.6, "PBE0-D3(BJ)": 84.8, "r²SCAN-D4": 82.0, "LC-ωPBE-D3(BJ)": 80.9, "ωB97M-V in C-PCM": 80.8}, {"member": "Si(OH)₃–OSn(OH)₃", "note": "Associative.", "ωB97M-V": 72.2, "PBE0-D3(BJ)": 74.4, "r²SCAN-D4": 70.2, "LC-ωPBE-D3(BJ)": 71.0, "ωB97M-V in C-PCM": 72.4}], "agreement": {"margin": 4.0, "all methods": {"on_each_member's_sign": {"agree": 7, "disagree": 0}, "on_each_pair's_order": {"agree": 16, "disagree": 0, "too_close_to_tell": 5}}, "PBE0-D3(BJ) against ωB97M-V": {"on_each_member's_sign": {"agree": 7, "disagree": 0}, "on_each_pair's_order": {"agree": 18, "disagree": 0, "too_close_to_tell": 3}, "mean_difference": 4.13, "mean_absolute_difference_as_percent_of_the_mean_size": 5.6, "mean_absolute_difference_in_changes_between_members_as_percent_of_their_mean_size": 21.2}, "r²SCAN-D4 against ωB97M-V": {"on_each_member's_sign": {"agree": 7, "disagree": 0}, "on_each_pair's_order": {"agree": 18, "disagree": 0, "too_close_to_tell": 3}, "mean_difference": -0.857, "mean_absolute_difference_as_percent_of_the_mean_size": 5.0, "mean_absolute_difference_in_changes_between_members_as_percent_of_their_mean_size": 25.9}, "LC-ωPBE-D3(BJ) against ωB97M-V": {"on_each_member's_sign": {"agree": 7, "disagree": 0}, "on_each_pair's_order": {"agree": 18, "disagree": 0, "too_close_to_tell": 3}, "mean_difference": 0.129, "mean_absolute_difference_as_percent_of_the_mean_size": 3.6, "mean_absolute_difference_in_changes_between_members_as_percent_of_their_mean_size": 20.1}, "ωB97M-V in C-PCM against ωB97M-V": {"on_each_member's_sign": {"agree": 7, "disagree": 0}, "on_each_pair's_order": {"agree": 18, "disagree": 0, "too_close_to_tell": 3}, "mean_difference": 3.73, "mean_absolute_difference_as_percent_of_the_mean_size": 4.6, "mean_absolute_difference_in_changes_between_members_as_percent_of_their_mean_size": 16.9}}}, {"quantity": "the path's highest free energy above the separate reactants at 25 °C, in kJ/mol", "methods_and_checks": ["Each cluster is a free molecule, whose name gives the bond that breaks after a dash, or as atoms 1 and 2 of its SMILES, and one step's rate isn't a film's etch rate. The functionals' values are def2-TZVPD single points by PySCF 2.15.1, in SMD water unless another continuum is named, on B3LYP-D4's structures, which a learned potential proposed, and with B3LYP-D4's vibrations. Any CCSD(T) is Psi4 1.11's DLPNO, with MP2's correction to the basis limit and ωB97M-V's solvation. The separate reactants are the cluster alone, and the etchant with its waters, each at 1 mol/L but for water, which is pure. Every method's barrier is along the path whose top is the lowest found by ωB97M-V, though it may start from a minimum beside that path, and every method's highest free energy is on that same path, which needn't be the lowest by the other methods. These calculations missed their check against measurements. ωB97M-V's barriers are 13 kJ/mol (17%) off on average for molecules in water, and order 49 of 53 clearly different pairs rightly, but its differences are about as far off as the measured ones are large. Against films' etch rates it's 27 kJ/mol (30%) off for Si, Ge and their compounds, and 44 (54%) too low for metals' oxides. It orders only 24 of 35 clear pairs of films rightly, and wrongly makes nitride faster than silica in dilute HF, and Ge slower than Si in H₂O₂.", "A metal starts with at most four neighbours here, fewer than it has in many solids, and so may react far more easily than its film. Its levels include its uptake of water, which is taken to be fast, so they aren't like for like with a nonmetal's. It can take up only the case's own few waters, which it shares with any second metal, so it may still have too few.", "Water's own path also runs in such a bath, so a barrier above water's doesn't mean that this etchant slows the step."], "members": [{"member": "Si(OH)₃–OAl(OH)₂(H₂O)", "ωB97M-V": 37.9, "PBE0-D3(BJ)": 35.6, "r²SCAN-D4": 26.0, "LC-ωPBE-D3(BJ)": 40.3, "ωB97M-V in C-PCM": 27.7}, {"member": "Si(OH)₃–OAl(OH)₃⁻", "ωB97M-V": 69.8, "PBE0-D3(BJ)": 75.0, "r²SCAN-D4": 60.9, "LC-ωPBE-D3(BJ)": 73.3, "ωB97M-V in C-PCM": 69.5}, {"member": "Si(OH)₃–OGa(OH)₂(H₂O)", "ωB97M-V": 33.7, "PBE0-D3(BJ)": 32.6, "r²SCAN-D4": 20.3, "LC-ωPBE-D3(BJ)": 36.1, "ωB97M-V in C-PCM": 22.1}, {"member": "Si(OH)₃–OTi(OH)₃", "ωB97M-V": 5.8, "PBE0-D3(BJ)": 13.3, "r²SCAN-D4": 5.5, "LC-ωPBE-D3(BJ)": 14.7, "ωB97M-V in C-PCM": 0.6}, {"member": "Si(OH)₃–OZr(OH)₃", "ωB97M-V": 1.4, "PBE0-D3(BJ)": 24.5, "r²SCAN-D4": 5.1, "LC-ωPBE-D3(BJ)": 14.2, "ωB97M-V in C-PCM": -26.1}, {"member": "Si(OH)₃–OHf(OH)₃", "ωB97M-V": -9.2, "PBE0-D3(BJ)": 14.3, "r²SCAN-D4": -3.8, "LC-ωPBE-D3(BJ)": 3.0, "ωB97M-V in C-PCM": -37.5}, {"member": "Si(OH)₃–OSn(OH)₃", "ωB97M-V": -30.7, "PBE0-D3(BJ)": -15.8, "r²SCAN-D4": -38.9, "LC-ωPBE-D3(BJ)": -22.8, "ωB97M-V in C-PCM": -42.9}], "agreement": {"margin": 4.0, "all methods": {"on_each_member's_sign": {"agree": 4, "disagree": 2, "too_close_to_tell": 1}, "on_each_pair's_order": {"agree": 18, "disagree": 1, "too_close_to_tell": 2}}, "PBE0-D3(BJ) against ωB97M-V": {"on_each_member's_sign": {"agree": 5, "disagree": 1, "too_close_to_tell": 1}, "on_each_pair's_order": {"agree": 18, "disagree": 1, "too_close_to_tell": 2}, "mean_difference": 10.1, "mean_absolute_difference_as_percent_of_the_mean_size": 41.2, "mean_absolute_difference_in_changes_between_members_as_percent_of_their_mean_size": 31.7}, "r²SCAN-D4 against ωB97M-V": {"on_each_member's_sign": {"agree": 5, "disagree": 0, "too_close_to_tell": 2}, "on_each_pair's_order": {"agree": 20, "disagree": 0, "too_close_to_tell": 1}, "mean_difference": -4.8, "mean_absolute_difference_as_percent_of_the_mean_size": 27.5, "mean_absolute_difference_in_changes_between_members_as_percent_of_their_mean_size": 22.5}, "LC-ωPBE-D3(BJ) against ωB97M-V": {"on_each_member's_sign": {"agree": 5, "disagree": 0, "too_close_to_tell": 2}, "on_each_pair's_order": {"agree": 20, "disagree": 0, "too_close_to_tell": 1}, "mean_difference": 7.16, "mean_absolute_difference_as_percent_of_the_mean_size": 26.6, "mean_absolute_difference_in_changes_between_members_as_percent_of_their_mean_size": 13.1}, "ωB97M-V in C-PCM against ωB97M-V": {"on_each_member's_sign": {"agree": 5, "disagree": 0, "too_close_to_tell": 2}, "on_each_pair's_order": {"agree": 21, "disagree": 0}, "mean_difference": -13.6, "mean_absolute_difference_as_percent_of_the_mean_size": 50.6, "mean_absolute_difference_in_changes_between_members_as_percent_of_their_mean_size": 30.5}}}]}